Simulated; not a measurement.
{"series": "Pairs of Ge on a site of Si with a defect on a site of Si in silicon, at the charge +1", "what_changes": "the partner", "about": "These values are gathered from the members' own records, and the series may have further members that aren't given here. A pair of members is compared in the methods that have both. The methods disagree on it if two put it in opposite orders, each by more than any stated margin, and it's otherwise too close to tell if one is within that margin. Signs are counted likewise. A percentage is null where the mean size is within the margin. Agreement between methods doesn't show that they're right.", "quantities": [{"quantity": "the relaxation volume with the Fermi level tied to the conduction band's edge, in Å³", "methods_and_checks": ["Plane-wave PAW DFT, from supercells' stresses, with each method on its own lattice. Against measurements, and as a share of their mean size, HSE06 missed the volumes of 12 dopants in Si, Ge, GaAs and diamond by 20% on average, the pressure shifts of 16 levels in Si, Ge, GaAs and InP by 19%, and the traceless dipoles of 6 defects in Si and diamond by 26%, with every clear sign right. Most of those levels' shifts are largely the band's own. No other host was checked, and so no oxide or nitride."], "members": [{"member": "N on a site of Si", "HSE06": -25.2, "DD-r²SCAN": -24.5, "r²SCAN": -24.1}, {"member": "a vacancy of Si", "HSE06": -10.5, "DD-r²SCAN": -9.0, "r²SCAN": -9.5}], "agreement": {"margin": 0.7, "all methods": {"on_each_member's_sign": {"agree": 2, "disagree": 0}, "on_each_pair's_order": {"agree": 1, "disagree": 0}}, "DD-r²SCAN against HSE06": {"on_each_member's_sign": {"agree": 2, "disagree": 0}, "on_each_pair's_order": {"agree": 1, "disagree": 0}, "mean_difference": 1.1, "mean_absolute_difference_as_percent_of_the_mean_size": 6.2, "mean_absolute_difference_in_changes_between_members_as_percent_of_their_mean_size": 5.4}, "r²SCAN against HSE06": {"on_each_member's_sign": {"agree": 2, "disagree": 0}, "on_each_pair's_order": {"agree": 1, "disagree": 0}, "mean_difference": 1.05, "mean_absolute_difference_as_percent_of_the_mean_size": 5.9, "mean_absolute_difference_in_changes_between_members_as_percent_of_their_mean_size": 0.7}}}]}